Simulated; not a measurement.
{"material": "P4/nbm BaAl₂Te₄(100) on P-3m1 MgAl₂C₂(10-11)", "family": "junctions of semiconductors and insulators", "design": {"substrate": "MgAl2C2", "film": "BaAl2Te4", "fit": 1}, "method": "One abrupt interface between two stoichiometric slabs in vacuum, at 0 K, with the film strained to the substrate. Indices are on the axes of each space group's standard setting. Each crystal was relaxed beforehand in r²SCAN+rVV10 in VASP. The learned potential PET-MAD ranked its faces and endings, and with D3 chose the arrangement, and but for magnetic metals and some other magnets set the film's thinning and inner displacements and each slab's far face, which DFT holds as they are. r²SCAN+rVV10 in our DFT code (PAW, 480 eV, dipole correction) relaxed up to 6 Å on each side of the interface, and the same atoms of each slab alone, for up to three pairs of endings. The values are those of the pair with the highest work of separation less the cost of its two cuts, which is the potential's less what the bare slabs gain in DFT. Band edges are those of the unstrained bulk crystals in HSE06, plus any spin–orbit shift from r²SCAN in VASP, lined up by the atoms' potentials in each slab's middle, and followed to the interface along any field there.", "check_against_measurements": {"summary": "The valence offsets were compared with published measurements on 103 pairs, whatever face was measured, and the conduction offsets on 40, many of them derived from measured gaps. They were 0.91 and 0.93 eV off (root mean square). Half of the valence offsets were within 0.38 eV, but 19 missed by over 1 eV, and the worst by 3.9 eV. Sorted afterwards, those with a face that is said to be made neutral by a partly filled plane, or with a warning of a field, did no better than predicting no change, and those with a gap of over 6 eV were about 1.2 eV off. The work and the dipole are unchecked. About a fifth of the library was added after this comparison: most of its magnets, ordered alloys and semimetals, every crystal of over 24 atoms, and those with Pr, Nd or a noble gas.", "properties": {"valence offset": {"bar": "missed, with a mean error in a change of 0.92 eV, against a bar of 0.35 and 1.76 for predicting no change", "least_change_taken_as_resolved": "0.95 eV"}, "conduction offset": {"bar": "missed, with a mean error in a change of 0.70 eV, against a bar of 0.35 and 1.42 for predicting no change", "least_change_taken_as_resolved": "0.95 eV"}}}, "warnings": ["Nothing tests how far the two crystals would react in time, or whether this interface could be grown. Other faces, endings or oxygen contents can give very different values."], "caution": "Some of these results are doubtful; see the notes after them.", "substrate": {"formula": "MgAl2C2", "space_group": "P-3m1", "lattice_lengths_A": [3.366, 3.366, 5.76], "face": "(10-11)", "cells_in_the_ending": 1, "outer_planes_before_relaxing": "Al, MgC at 0.7 Å, C at 1.0 Å, Al at 1.6 Å", "on_the_relaxed_bare_face": "each element's outermost atom lies at a depth of 0.0 Å for Al, 0.4 Å for C and 0.6 Å for Mg", "hse06_gap_eV": 2.53, "r2scan_rvv10_gap_without_spin_orbit_coupling_eV": 2.13, "spin_orbit_coupling_included": false, "bare_ionisation_energy_eV": 4.1, "bare_electron_affinity_eV": 1.58}, "film": {"formula": "BaAl2Te4", "space_group": "P4/nbm", "lattice_lengths_A": [8.543, 8.543, 6.718], "face": "(100)", "cells_in_the_ending": 1, "outer_planes_before_relaxing": "Te₂, BaAl₂ at 1.4 Å, Te₂ at 2.9 Å", "on_the_relaxed_bare_face": "each element's outermost atom lies at a depth of 0.0 Å for Te, 1.4 Å for Al and 1.7 Å for Ba", "note": "The lattice lengths are the unstrained crystal's, and the bare levels the strained film's.", "hse06_gap_eV": 2.01, "r2scan_rvv10_gap_without_spin_orbit_coupling_eV": 1.94, "spin_orbit_coupling_included": true, "bare_ionisation_energy_eV": 5.71, "bare_electron_affinity_eV": 3.69}, "fit": "2 cells of BaAl₂Te₄(100) on 5 of MgAl₂C₂(10-11), with [011] along [4-51-3], in 108.7 Å² and 245 atoms; the film is strained by −1.5% and −3.9% in the plane and +2.6% along its normal", "values": {"valence_offset_eV": -1.69, "conduction_offset_eV": -2.21, "work_of_separation_J_per_m2": 0.32, "shortest_distance_across_A": 2.81, "interface_dipole_eV": -0.09, "alignment": "staggered (type II), with the lower conduction edge in BaAl₂Te₄ and the higher valence edge in MgAl₂C₂"}, "standard_errors": {"valence_offset_eV": 0.2, "conduction_offset_eV": 0.2, "interface_dipole_eV": 0.2}, "definitions": {"valence_offset_eV": "The film's valence edge less the substrate's.", "conduction_offset_eV": "The film's conduction edge less the substrate's.", "work_of_separation_J_per_m2": "The energy to part the interface into two relaxed slabs, with the film still strained.", "shortest_distance_across_A": "The shortest distance between an atom of the substrate and one of the film.", "interface_dipole_eV": "How far joining raises the film's levels against the substrate's, from where a common vacuum level puts them.", "standard_errors": "Rough allowances for tied endings, a field in a slab, charge in r²SCAN's bands or a semimetal's gap on the k-mesh. They aren't statistical, and leave out the method's own error."}, "search": ["the learned potential PET-MAD, with D3's dispersion, relaxed 32 placings, and has a work of separation of 0.41 J/m² for this one", "MgAl₂C₂ ends, before relaxing and in one cell of its face, in Al, MgC at 0.7 Å, C at 1.0 Å, Al at 1.6 Å", "BaAl₂Te₄ ends, before relaxing and in one cell of its face, in Te₂, BaAl₂ at 1.4 Å, Te₂ at 2.9 Å"], "other_endings": [], "bonding": "shortest distance across 2.81 Å (Te–Al, the film's atom first); contacts within 1.17 times their covalent radii and 0.7 Å of both atoms' shortest: Te–Al 1.8 per nm² at 2.81–2.95 Å, Te–Mg 0.9 per nm² at 3.21 Å", "structure": {"cell_A": [[-8.416, -6.456, 0.0], [8.416, -6.456, 0.0], [0.0, 0.0, 53.76]], "symbols": "Al C Mg C Al Al C Mg C Al Al C Mg C Al Al C Mg C Al Al C Mg C Al Al C Mg C Al Al C Mg C Al Al C Mg C Al Al C Mg C Al Al C Mg C Al Al C Mg C Al Al C Mg C Al Al C Mg C Al Al C Mg C Al Al C Mg C Al Al C Mg C Al Al C Mg C Al Al C Mg C Al Al C Mg C Al Al C Mg C Al Al C Mg C Al Al C Mg C Al Al C Mg C Al Al C Mg C Al Al C Mg C Al Al C Mg C Al Al C Mg C Al Al C Mg C Al Al C Mg C Al Al C Mg C Al Al C Mg C Al Al C Mg C Al Al C Mg C Al Al C Mg C Al Al C Mg C Al Te Te Ba Al Al Te Te Te Te Ba Al Al Te Te Te Te Ba Al Al Te Te Te Te Ba Al Al Te Te Te Te Ba Al Al Te Te Te Te Ba Al Al Te Te Te Te Ba Al Al Te Te Te Te Ba Al Al Te Te Te Te Ba Al Al Te Te Te Te Ba Al Al Te Te", "substrate_atoms": 175, "positions_from_the_learned_potential_A": [[-5.05, -4.19, 6.81], [-3.37, -3.28, 7.26], [3.37, -7.79, 7.39], [-5.05, -6.05, 7.63], [-3.37, -5.28, 8.34], [-3.37, -2.8, 9.22], [3.37, -8.41, 9.89], [5.05, -6.58, 10.1], [-3.37, -4.77, 10.27], [-5.05, -3.9, 10.89], [3.37, -7.94, 11.85], [5.05, -7.09, 12.51], [-3.37, -5.27, 12.67], [3.37, -9.9, 12.84], [-3.37, -2.59, 13.5], [5.05, -6.63, 14.45], [-3.37, -5.77, 15.11], [-5.05, -3.95, 15.28], [5.05, -8.58, 15.44], [3.37, -7.73, 16.1], [-3.37, -5.31, 17.05], [-5.05, -4.46, 17.71], [-3.37, -2.63, 17.88], [3.37, -7.26, 18.04], [-5.05, -6.41, 18.71], [-5.05, -3.99, 19.67], [-3.36, -3.13, 20.29], [3.36, -7.78, 20.48], [-5.05, -5.93, 20.66], [-3.37, -5.08, 21.35], [-3.34, -2.61, 22.24], [3.36, -8.29, 22.91], [-5.03, -6.57, 23.17], [-3.35, -4.59, 23.3], [3.36, -10.15, 23.72], [-1.69, -4.19, 6.81], [-0.0, -3.28, 7.26], [-1.68, -1.33, 7.39], [-1.68, -6.05, 7.63], [-0.0, -5.28, 8.34], [-0.0, -2.8, 9.22], [-1.68, -1.95, 9.89], [-0.0, -0.13, 10.1], [0.0, -4.77, 10.27], [-1.68, -3.9, 10.89], [-1.68, -1.49, 11.85], [0.0, -0.63, 12.51], [-0.0, -5.27, 12.67], [-1.68, -3.44, 12.84], [0.0, -2.59, 13.5], [-0.0, -0.17, 14.45], [0.0, -5.77, 15.11], [-1.68, -3.95, 15.28], [-0.0, -2.12, 15.44], [6.73, -7.73, 16.1], [-0.0, -5.31, 17.05], [-1.68, -4.46, 17.71], [-0.0, -2.63, 17.88], [6.73, -7.26, 18.04], [-1.68, -6.41, 18.7], [-1.68, -3.99, 19.66], [0.0, -3.12, 20.27], [-1.68, -1.32, 20.47], [-1.68, -5.93, 20.65], [0.01, -5.09, 21.33], [-0.02, -2.62, 22.22], [-1.68, -1.79, 22.91], [-1.67, -6.55, 23.12], [-0.01, -4.57, 23.25], [-1.66, -3.67, 23.88], [1.68, -4.19, 6.81], [3.36, -3.28, 7.26], [1.69, -1.33, 7.39], [1.68, -6.05, 7.63], [3.36, -5.28, 8.34], [3.37, -2.8, 9.22], [1.68, -1.95, 9.89], [-5.05, -6.58, 10.1], [3.37, -4.77, 10.27], [1.68, -3.9, 10.89], [1.68, -1.49, 11.85], [-5.05, -7.09, 12.51], [3.37, -5.27, 12.67], [1.68, -3.44, 12.84], [3.37, -2.59, 13.5], [-5.05, -6.63, 14.45], [3.37, -5.77, 15.11], [1.68, -3.95, 15.28], [-5.05, -8.58, 15.44], [-6.73, -7.73, 16.1], [3.37, -5.31, 17.05], [1.68, -4.46, 17.71], [3.37, -2.63, 17.88], [-6.73, -7.26, 18.04], [1.68, -6.41, 18.7], [1.69, -3.99, 19.66], [3.37, -3.13, 20.28], [1.67, -1.31, 20.48], [1.69, -5.93, 20.64], [3.36, -5.11, 21.35], [3.38, -2.62, 22.21], [1.69, -1.84, 22.89], [1.63, -6.6, 23.27], [3.38, -4.59, 23.31], [1.68, -3.7, 23.72], [-0.0, -10.64, 6.81], [1.68, -9.74, 7.26], [0.0, -7.79, 7.39], [-0.0, -12.51, 7.63], [-6.73, -5.28, 8.34], [1.68, -9.26, 9.22], [0.0, -8.41, 9.89], [1.68, -6.58, 10.1], [1.68, -11.22, 10.27], [-0.0, -10.35, 10.89], [-0.0, -7.94, 11.85], [1.68, -7.09, 12.51], [-6.73, -5.27, 12.67], [-0.0, -9.9, 12.84], [1.68, -9.04, 13.5], [1.68, -6.63, 14.45], [-6.73, -5.77, 15.11], [-0.0, -10.41, 15.28], [1.68, -8.58, 15.44], [0.0, -7.73, 16.1], [-6.73, -5.31, 17.05], [0.0, -10.91, 17.71], [1.68, -9.09, 17.88], [-0.0, -7.26, 18.04], [0.0, -12.86, 18.7], [0.0, -10.45, 19.66], [1.68, -9.58, 20.28], [0.0, -7.76, 20.47], [0.01, -12.39, 20.64], [1.67, -11.55, 21.36], [1.65, -9.08, 22.23], [-0.02, -8.26, 22.89], [-0.02, -0.1, 23.24], [1.65, -11.01, 23.29], [-0.04, -10.11, 23.85], [5.05, -4.19, 6.81], [-1.68, -9.74, 7.26], [-3.36, -7.79, 7.39], [5.05, -6.05, 7.63], [6.73, -5.28, 8.34], [-1.68, -9.26, 9.22], [-3.37, -8.41, 9.89], [-1.68, -6.58, 10.1], [-1.68, -11.22, 10.27], [5.05, -3.9, 10.89], [-3.37, -7.94, 11.85], [-1.68, -7.09, 12.51], [6.73, -5.27, 12.67], [-3.37, -9.9, 12.84], [-1.68, -9.04, 13.5], [-1.68, -6.63, 14.45], [6.73, -5.77, 15.11], [5.05, -3.95, 15.28], [-1.68, -8.58, 15.44], [-3.37, -7.73, 16.1], [6.73, -5.31, 17.05], [5.05, -4.46, 17.71], [-1.68, -9.09, 17.88], [-3.37, -7.26, 18.04], [5.05, -6.41, 18.7], [5.04, -4.0, 19.66], [-1.68, -9.58, 20.26], [-3.36, -7.77, 20.46], [5.04, -5.94, 20.65], [-1.68, -11.56, 21.31], [-1.67, -9.09, 22.2], [-3.35, -8.28, 22.91], [5.08, -6.55, 23.14], [-1.68, -11.06, 23.22], [-3.34, -10.15, 23.75], [-1.47, -6.63, 46.95], [1.52, -9.86, 46.94], [-4.18, -5.01, 45.26], [0.02, -11.48, 45.53], [0.02, -8.25, 45.51], [-1.38, -9.85, 43.98], [1.44, -6.65, 43.99], [-2.74, -6.66, 42.51], [2.79, -9.84, 42.51], [0.03, -11.48, 41.04], [-4.18, -5.02, 41.04], [4.23, -8.25, 41.04], [-2.75, -9.85, 39.56], [2.8, -6.65, 39.56], [-1.41, -6.65, 38.14], [1.46, -9.85, 38.14], [-4.18, -5.02, 36.66], [0.03, -11.48, 36.66], [0.02, -8.25, 36.66], [-1.4, -9.85, 35.17], [1.46, -6.65, 35.17], [-2.75, -6.65, 33.75], [2.8, -9.84, 33.76], [0.03, -11.48, 32.27], [-4.18, -5.02, 32.27], [4.23, -8.25, 32.27], [-2.74, -9.83, 30.77], [2.81, -6.64, 30.76], [-1.34, -6.66, 29.32], [1.53, -9.87, 29.31], [-4.25, -5.23, 28.02], [0.06, -11.47, 27.84], [0.18, -8.18, 27.86], [-1.32, -9.74, 26.37], [1.59, -6.56, 26.36], [6.95, -6.63, 46.95], [1.52, -3.41, 46.94], [4.23, -5.01, 45.26], [0.02, -5.02, 45.53], [0.02, -1.79, 45.51], [-1.38, -3.39, 43.98], [-6.98, -6.65, 43.99], [5.68, -6.66, 42.51], [2.79, -3.38, 42.51], [0.03, -5.02, 41.04], [4.23, -5.02, 41.04], [-4.18, -8.25, 41.04], [-2.75, -3.39, 39.56], [-5.62, -6.65, 39.56], [7.01, -6.65, 38.14], [1.46, -3.39, 38.14], [4.23, -5.02, 36.66], [0.03, -5.02, 36.66], [0.02, -1.79, 36.66], [-1.4, -3.39, 35.17], [-6.96, -6.65, 35.17], [5.66, -6.65, 33.75], [2.8, -3.39, 33.76], [0.03, -5.02, 32.27], [4.23, -5.02, 32.27], [-4.18, -8.25, 32.27], [-2.78, -3.41, 30.74], [-5.65, -6.67, 30.8], [7.02, -6.61, 29.33], [1.44, -3.38, 29.29], [4.26, -4.99, 28.03], [0.02, -5.01, 27.79], [0.03, -1.75, 27.85], [-1.68, -3.35, 26.59], [-7.07, -6.66, 26.23]], "relaxed_positions_A": [[-5.05, -4.19, 6.81], [-3.37, -3.28, 7.26], [3.37, -7.79, 7.39], [-5.05, -6.05, 7.63], [-3.37, -5.28, 8.34], [-3.37, -2.8, 9.22], [3.37, -8.41, 9.89], [5.05, -6.58, 10.1], [-3.37, -4.77, 10.27], [-5.05, -3.9, 10.89], [3.37, -7.94, 11.85], [5.05, -7.09, 12.51], [-3.37, -5.27, 12.67], [3.37, -9.9, 12.84], [-3.37, -2.59, 13.5], [5.05, -6.63, 14.45], [-3.37, -5.77, 15.11], [-5.05, -3.95, 15.28], [5.05, -8.58, 15.44], [3.37, -7.73, 16.1], [-3.37, -5.31, 17.05], [-5.05, -4.46, 17.71], [-3.37, -2.63, 17.88], [3.37, -7.26, 18.04], [-5.05, -6.41, 18.71], [-5.05, -4.0, 19.66], [-3.37, -3.15, 20.31], [3.36, -7.78, 20.47], [-5.05, -5.94, 20.67], [-3.37, -5.09, 21.34], [-3.35, -2.63, 22.24], [3.37, -8.3, 22.92], [-5.04, -6.57, 23.12], [-3.36, -4.61, 23.32], [3.36, -10.16, 23.75], [-1.69, -4.19, 6.81], [-0.0, -3.28, 7.26], [-1.68, -1.33, 7.39], [-1.68, -6.05, 7.63], [-0.0, -5.28, 8.34], [-0.0, -2.8, 9.22], [-1.68, -1.95, 9.89], [-0.0, -0.13, 10.1], [0.0, -4.77, 10.27], [-1.68, -3.9, 10.89], [-1.68, -1.49, 11.85], [0.0, -0.63, 12.51], [0.0, -5.27, 12.67], [-1.68, -3.44, 12.84], [0.0, -2.59, 13.5], [0.0, -0.17, 14.45], [0.0, -5.77, 15.11], [-1.68, -3.95, 15.28], [0.0, -2.12, 15.44], [6.73, -7.73, 16.1], [0.0, -5.31, 17.05], [-1.68, -4.46, 17.71], [0.0, -2.63, 17.88], [6.73, -7.26, 18.04], [-1.68, -6.4, 18.7], [-1.68, -4.0, 19.66], [0.0, -3.13, 20.28], [-1.68, -1.31, 20.47], [-1.69, -5.94, 20.66], [0.0, -5.09, 21.33], [-0.02, -2.63, 22.22], [-1.69, -1.82, 22.91], [-1.66, -6.56, 23.12], [-0.01, -4.59, 23.26], [-1.66, -3.68, 23.83], [1.68, -4.19, 6.81], [3.36, -3.28, 7.26], [1.69, -1.33, 7.39], [1.68, -6.05, 7.63], [3.36, -5.28, 8.34], [3.37, -2.8, 9.22], [1.68, -1.95, 9.89], [-5.05, -6.58, 10.1], [3.37, -4.77, 10.27], [1.68, -3.9, 10.89], [1.68, -1.49, 11.85], [-5.05, -7.09, 12.51], [3.37, -5.27, 12.67], [1.68, -3.44, 12.84], [3.37, -2.59, 13.5], [-5.05, -6.63, 14.45], [3.37, -5.77, 15.11], [1.68, -3.95, 15.28], [-5.05, -8.58, 15.44], [-6.73, -7.73, 16.1], [3.37, -5.31, 17.05], [1.68, -4.46, 17.71], [3.37, -2.63, 17.88], [-6.73, -7.26, 18.04], [1.68, -6.41, 18.7], [1.68, -4.0, 19.66], [3.37, -3.15, 20.3], [1.67, -1.31, 20.46], [1.68, -5.94, 20.65], [3.36, -5.1, 21.34], [3.37, -2.62, 22.23], [1.68, -1.84, 22.91], [1.64, -6.58, 23.19], [3.37, -4.61, 23.32], [1.67, -3.71, 23.74], [-0.0, -10.64, 6.81], [1.68, -9.74, 7.26], [0.0, -7.79, 7.39], [-0.0, -12.51, 7.63], [-6.73, -5.28, 8.34], [1.68, -9.26, 9.22], [0.0, -8.41, 9.89], [1.68, -6.58, 10.1], [1.68, -11.22, 10.27], [-0.0, -10.35, 10.89], [0.0, -7.94, 11.85], [1.68, -7.09, 12.51], [-6.73, -5.27, 12.67], [0.0, -9.9, 12.84], [1.68, -9.04, 13.5], [1.68, -6.63, 14.45], [-6.73, -5.77, 15.11], [0.0, -10.41, 15.28], [1.68, -8.58, 15.44], [0.0, -7.73, 16.1], [-6.73, -5.31, 17.05], [0.0, -10.91, 17.71], [1.68, -9.09, 17.88], [0.0, -7.26, 18.04], [0.0, -12.86, 18.7], [0.0, -10.45, 19.66], [1.68, -9.59, 20.3], [0.01, -7.76, 20.47], [0.0, -12.39, 20.65], [1.67, -11.55, 21.34], [1.66, -9.09, 22.24], [-0.01, -8.28, 22.91], [-0.04, -0.11, 23.18], [1.66, -11.03, 23.3], [-0.03, -10.13, 23.82], [5.05, -4.19, 6.81], [-1.68, -9.74, 7.26], [-3.36, -7.79, 7.39], [5.05, -6.05, 7.63], [6.73, -5.28, 8.34], [-1.68, -9.26, 9.22], [-3.37, -8.41, 9.89], [-1.68, -6.58, 10.1], [-1.68, -11.22, 10.27], [5.05, -3.9, 10.89], [-3.37, -7.94, 11.85], [-1.68, -7.09, 12.51], [6.73, -5.27, 12.67], [-3.37, -9.9, 12.84], [-1.68, -9.04, 13.5], [-1.68, -6.63, 14.45], [6.73, -5.77, 15.11], [5.05, -3.95, 15.28], [-1.68, -8.58, 15.44], [-3.37, -7.73, 16.1], [6.73, -5.31, 17.05], [5.05, -4.46, 17.71], [-1.68, -9.09, 17.88], [-3.37, -7.26, 18.04], [5.05, -6.41, 18.7], [5.05, -4.0, 19.66], [-1.69, -9.59, 20.28], [-3.36, -7.77, 20.45], [5.04, -5.94, 20.65], [-1.68, -11.55, 21.31], [-1.67, -9.09, 22.2], [-3.36, -8.3, 22.92], [5.07, -6.57, 23.11], [-1.68, -11.08, 23.25], [-3.35, -10.17, 23.73], [-1.43, -6.62, 46.94], [1.55, -9.85, 46.94], [-4.14, -5.0, 45.25], [0.06, -11.46, 45.52], [0.06, -8.23, 45.51], [-1.35, -9.83, 43.98], [1.47, -6.63, 43.98], [-2.7, -6.64, 42.5], [2.82, -9.83, 42.5], [0.06, -11.46, 41.04], [-4.15, -5.0, 41.04], [4.27, -8.23, 41.04], [-2.71, -9.83, 39.56], [2.84, -6.63, 39.55], [-1.37, -6.63, 38.13], [1.5, -9.83, 38.13], [-4.15, -5.0, 36.65], [0.07, -11.46, 36.65], [0.06, -8.23, 36.65], [-1.37, -9.83, 35.16], [1.49, -6.64, 35.17], [-2.71, -6.64, 33.75], [2.84, -9.83, 33.75], [0.06, -11.46, 32.27], [-4.15, -5.0, 32.27], [4.27, -8.23, 32.27], [-2.72, -9.83, 30.78], [2.84, -6.63, 30.78], [-1.35, -6.63, 29.4], [1.58, -9.86, 29.37], [-4.21, -5.18, 27.91], [0.1, -11.46, 27.88], [0.17, -8.19, 27.94], [-1.31, -9.75, 26.46], [1.54, -6.59, 26.4], [6.98, -6.62, 46.94], [1.55, -3.39, 46.94], [4.27, -5.0, 45.25], [0.06, -5.01, 45.52], [0.06, -1.78, 45.51], [-1.35, -3.38, 43.98], [-6.94, -6.63, 43.98], [5.72, -6.64, 42.5], [2.82, -3.37, 42.5], [0.06, -5.01, 41.04], [4.27, -5.0, 41.04], [-4.15, -8.23, 41.04], [-2.71, -3.38, 39.56], [-5.58, -6.63, 39.55], [7.04, -6.63, 38.13], [1.5, -3.38, 38.13], [4.27, -5.0, 36.65], [0.07, -5.01, 36.65], [0.06, -1.78, 36.65], [-1.37, -3.38, 35.16], [-6.92, -6.64, 35.17], [5.7, -6.64, 33.75], [2.84, -3.37, 33.75], [0.06, -5.01, 32.27], [4.27, -5.0, 32.27], [-4.15, -8.23, 32.27], [-2.73, -3.39, 30.77], [-5.6, -6.65, 30.81], [7.03, -6.6, 29.37], [1.5, -3.38, 29.33], [4.28, -5.0, 27.88], [0.04, -5.01, 27.86], [0.08, -1.73, 27.89], [-1.59, -3.33, 26.62], [-7.02, -6.64, 26.28]], "largest_force_eV_per_A": 0.037}, "notes_on_the_results": {"warnings": ["In r²SCAN's narrower gaps the two crystals' bands overlap, so charge that passes between them may make the offsets too small."]}, "run_times": ["structure search with the learned potential PET-MAD and D3 (245 atoms): 630 s on 16 vCPUs (AMD EPYC).", "r²SCAN+rVV10 potentials and edges of a bulk crystal in our DFT code, 2 runs (5 to 14 atoms): 4 to 7 s each on 16 vCPUs (AMD EPYC).", "HSE06 band edges of a bulk crystal in our DFT code, 2 runs (5 to 14 atoms): 6 to 13 s each on 16 vCPUs (AMD EPYC, Intel Xeon).", "r²SCAN+rVV10 relaxation of a slab in our DFT code, 3 runs (70 to 245 atoms): 87 to 1,381 s each on 16 vCPUs (Intel Xeon).", "r²SCAN+rVV10 single point of a slab in our DFT code, 3 runs (70 to 245 atoms): 59 to 311 s each on 16 vCPUs (Intel Xeon)."]}